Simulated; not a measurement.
{"property": "nucleation of a metal on a surface: a small cluster, flat against heaped", "metal": "Mn", "atoms": 2, "substrate": "α-cristobalite SiO₂(101) with 4.9 single silanols per nm²", "series": ["Mn clusters on α-cristobalite SiO₂(101) with 4.9 single silanols per nm², by the number of atoms", "Clusters of 2 atoms on α-cristobalite SiO₂(101) with 4.9 single silanols per nm², by the metal", "Clusters of 2 Mn atoms, by the substrate"], "slab": "The slab was cut from the bulk crystal, with two sheets of tetrahedra. Its lowest layers are held at the bulk's places, and their cut bonds are capped with H. Its top was annealed with the learned potential PET-MAD-S 1.6, and r²SCAN+rVV10 then chose among several forms. Its cell has 112 atoms.", "method": "Plane-wave PAW DFT, with a dipole correction, a 2×2 k-mesh and 0.03 eV of Gaussian smearing, from which the energies are extrapolated to none. r²SCAN+rVV10 (cutoff 570 eV) chose the structures. PBEsol (510 eV) and rev-vdW-DF2 (510 eV) relaxed those again wherever they give a value, with no wider search. All are on r²SCAN+rVV10's lattice. HSE06+D3(BJ) (510 eV) gives single points on r²SCAN+rVV10's structures. In the DFT code each final energy had a search for lower electronic states with collinear spins, which doesn't try every magnetic order. There is no spin–orbit, zero-point or thermal term, and no vibrations were calculated. The free atom is in each method's lowest state, which needn't be the real atom's.", "search": "The learned potentials PET-MAD-S v1.6.0 and PET-OMat-S v1.0.0 (with D3) and a third one relaxed 350 random, grown and altered starts, and any that split or came within 4.3 Å of its periodic image was dropped. r²SCAN+rVV10 at 450 eV on a 1×1 k-mesh shifted off Γ began to relax 17 of their low structures, and went on with 8, of which 4 had the full settings. A potential also chose some of the relaxations' steps, but every structure here ends on DFT's own forces (at most 0.06 eV/Å, or 0.08 in the other relaxed methods).", "definitions": "A cluster is heaped if an atom sits on top of others, or stands over 1.2 Å above one and clearly further from the slab, so an upright one counts. Any other is called flat, and can be tilted, puckered or even three-dimensional. Either may be a saddle. One under which a bond of the slab has parted counts apart, as reacted. Reactions, alloying and defects weren't searched for. But for their difference, the energies are of the lower of flat and heaped, and a positive binding is a gain.", "known_errors": "This method missed our own marks against measurements. In r²SCAN+rVV10, dimers' binding on metals had a median error of 47% (0.09 eV; always guessing the measured median gives 34%), too strong in 6 of 14, with the right sign in 10 of 11 changes over 0.1 eV. Lone atoms' binding, nearly all on metals, had a median error of 26% (0.53 eV; always guessing the measured median gives 15%), too strong in 21 of 26, with the right sign in 48 of 62 changes over 0.1 eV. Whether the flat cluster of six is the lower gave the observed wetting in 50 of 59 pairs, and wrongly said 'wets' in 9 and 'does not wet' in 0, while guessing that metals alone are wetted gets 50. No nitride, silica or passivated face was among these. A search of twice the effort from another seed, on 25 random pairs of this sort, ended over 0.1 eV lower for 8 of 129 structures and as much higher for 1 (by at most 1.2 eV, or 11% of that one's binding against free atoms). It found 6 forms that the first hadn't, and missed 3. With a denser mesh (and a metal one layer thicker) or a wider sheet, the binding per atom of 12 clusters of four against free atoms moved by at most 0.09 eV (2%). Heaped less flat moved by at most 0.11 eV (10% of its mean size), but for one case whose new search missed the lowest heap, by 2.0 eV.", "doubts": ["Some of these results are doubtful; see the notes after them."], "energies_eV": {"heaped less flat, for the whole cluster (positive if flat is lower)": {"r²SCAN+rVV10": 0.36, "PBEsol": 0.2, "rev-vdW-DF2": 0.2, "HSE06+D3(BJ)": 0.42}, "binding per atom, against lone adatoms": {"r²SCAN+rVV10": 0.27, "PBEsol": 0.34, "rev-vdW-DF2": 0.27, "HSE06+D3(BJ)": -0.06}, "binding of the last atom, against a lone adatom": {"r²SCAN+rVV10": 0.55, "PBEsol": 0.68, "rev-vdW-DF2": 0.53, "HSE06+D3(BJ)": -0.12}, "binding per atom, against free atoms": {"r²SCAN+rVV10": 0.71, "PBEsol": 0.82, "rev-vdW-DF2": 0.65, "HSE06+D3(BJ)": 0.4}}, "agreement_on_the_sign": {"heaped less flat, for the whole cluster (positive if flat is lower)": "all 4 methods agree", "binding per atom, against lone adatoms": "the methods disagree"}, "changes_of_form": ["Of the heaped structures that r²SCAN+rVV10 followed, 3 became flat. So the one that is given may be barely stable, or a saddle.", "The methods' values for the heaped cluster are of unlike magnetic states, whose atoms' moments sum to 9.7 μB in r²SCAN+rVV10, 9.6 μB in PBEsol, 9.7 μB in rev-vdW-DF2 and 0.1 μB in HSE06+D3(BJ)."], "structures_in_r²SCAN+rVV10": {"surface_cell_ang": [[12.86, 0.0], [-2.05, 12.69]], "flat": {"shape": "a line", "raised_atoms": 0, "distances_between_neighbours_ang": [2.62], "each_atom's_nearest_in_the_slab_ang": ["H 2.60", "O 2.26"], "heights_over_the_clean_slab's_highest_atom_but_H_ang": [1.36, 1.6], "largest_move_of_a_slab_atom_but_H_ang": 0.21, "bader_charge_e": 0.27, "atoms'_Hirshfeld_moments_muB": [5.0, 4.9], "moment_of_the_cell_muB": 10.0, "highest_filled_and_lowest_empty_level_on_the_mesh_from_the_vacuum_eV": [-3.4, -2.39], "binding_within_the_cluster_lifted_off_and_frozen_eV": 0.6, "binding_of_that_frozen_cluster_to_the_slab_eV": 0.82, "distance_to_its_periodic_image_ang": 10.5, "atoms_from_its_middle_ang": ["Mn 0.31 1.27 -0.12", "Mn -0.31 -1.27 0.12"], "nearest_slab_atoms_ang": ["O 0.95 -2.33 -1.43", "H -2.07 0.55 -0.87", "H 0.94 -3.30 -1.43", "H -2.89 -1.75 -1.58", "O -2.57 -2.64 -1.75", "O -1.28 2.57 -2.78", "Si 1.20 -1.61 -2.89"]}, "heaped": {"shape": "a line", "raised_atoms": 1, "distances_between_neighbours_ang": [2.56], "each_atom's_nearest_in_the_slab_ang": ["O 3.69", "O 2.21"], "heights_over_the_clean_slab's_highest_atom_but_H_ang": [3.7, 1.64], "largest_move_of_a_slab_atom_but_H_ang": 0.49, "bader_charge_e": 0.14, "atoms'_Hirshfeld_moments_muB": [5.0, 4.7], "moment_of_the_cell_muB": 10.0, "highest_filled_and_lowest_empty_level_on_the_mesh_from_the_vacuum_eV": [-3.25, -2.31], "binding_within_the_cluster_lifted_off_and_frozen_eV": 0.61, "binding_of_that_frozen_cluster_to_the_slab_eV": 0.45, "distance_to_its_periodic_image_ang": 11.7, "atoms_from_its_middle_ang": ["Mn 0.70 -0.29 1.03", "Mn -0.70 0.29 -1.03"], "nearest_slab_atoms_ang": ["O 0.48 -0.67 -2.64", "H -2.68 -0.56 -2.46", "H 0.60 -1.63 -2.59", "H -2.75 2.12 -2.09", "Si 0.72 0.06 -4.11"]}}, "states_in_HSE06+D3(BJ)": {"flat": {"moment_of_the_cell_muB": 10.0, "highest_filled_and_lowest_empty_level_on_the_mesh_from_the_vacuum_eV": [-3.51, -1.9]}, "heaped": {"moment_of_the_cell_muB": 0.0, "highest_filled_and_lowest_empty_level_on_the_mesh_from_the_vacuum_eV": [-3.95, -2.44]}, "clean slab": {"band_edges_from_the_vacuum_on_a_2x2_mesh_through_Gamma_eV": [-9.17, -1.4]}, "D3's_part_of_heaped_less_flat_which_can_jump_with_coordination_eV": 0.24}, "lone_adatom": {"binding_against_the_free_atom_eV": {"r²SCAN+rVV10": 0.44, "PBEsol": 0.48, "rev-vdW-DF2": 0.38, "HSE06+D3(BJ)": 0.46}, "in_r²SCAN+rVV10": {"each_atom's_nearest_in_the_slab_ang": ["O 2.22"], "heights_over_the_clean_slab's_highest_atom_but_H_ang": [1.22], "largest_move_of_a_slab_atom_but_H_ang": 0.44, "bader_charge_e": 0.21, "atoms'_Hirshfeld_moments_muB": [5.0], "moment_of_the_cell_muB": 5.0, "highest_filled_and_lowest_empty_level_on_the_mesh_from_the_vacuum_eV": [-4.33, -2.53]}}, "free_atom's_unpaired_electrons": {"r²SCAN+rVV10": 5.0, "PBEsol": 5.0, "rev-vdW-DF2": 5.0, "HSE06+D3(BJ)": 5.0}, "clean_slab_in_r²SCAN+rVV10": {"band_edges_from_the_vacuum_on_a_2x2_mesh_through_Gamma_eV": [-8.31, -1.59]}, "notes_on_the_results": {"doubts": ["The program questioned the state or energy of the lone adatom in HSE06+D3(BJ) (dispersion_reference_change) and the flat cluster in HSE06+D3(BJ) (dispersion_reference_change)."]}, "run_times": ["relaxations with a learned potential, and not DFT, 5 runs (113 to 114 atoms): 1 to 17 s each on one shared H100.", "search for a cluster's structures on the learned potential PET-MAD-S v1.6.0, 2 runs (113 to 114 atoms): 618 to 1,007 s each on 8 vCPUs (AMD EPYC).", "search for a cluster's structures on the learned potential PET-OMat-S v1.0.0, 2 runs (113 to 114 atoms): 710 to 1,012 s each on 8 vCPUs (AMD EPYC).", "r²SCAN+rVV10 points of a first look at a cluster, in the DFT code, 8 runs (113 to 114 atoms): 150 to 487 s each on 8 vCPUs (AMD EPYC, AMD EPYC 9755, Intel Xeon).", "r²SCAN+rVV10 points of a first look at a cluster (first steps chosen on PET-MAD-S v1.6.0, corrected to them), in the DFT code, 8 runs (113 to 114 atoms): 208 to 1,006 s each on 8 vCPUs (AMD EPYC, AMD EPYC 9755, Intel Xeon).", "r²SCAN+rVV10 points of a first look at a cluster (first steps chosen on PET-OMat-S v1.0.0, corrected to them), in the DFT code, 9 runs (113 to 114 atoms): 264 to 868 s each on 8 vCPUs (AMD EPYC, AMD EPYC 9755, Intel Xeon).", "r²SCAN+rVV10 points that relax a cluster, in the DFT code, 7 runs (113 to 114 atoms): 166 to 1,275 s each on 8 vCPUs (AMD EPYC, AMD EPYC 9755, Intel Xeon).", "r²SCAN+rVV10 points that relax a cluster (first steps chosen on PET-OMat-S v1.0.0, corrected to them), in the DFT code, 5 runs (114 atoms): 524 to 1,908 s each on 8 vCPUs (AMD EPYC, AMD EPYC 9755, Intel Xeon).", "r²SCAN+rVV10 points that relax a cluster, with the search for lower states, in the DFT code, 5 runs (113 to 114 atoms): 411 to 841 s each on 16 vCPUs (AMD EPYC 9R45, Intel Xeon).", "r²SCAN+rVV10 points that relax a cluster, with the search for lower states (first steps chosen on PET-OMat-S v1.0.0, corrected to them), in the DFT code (114 atoms): 772 s on 16 vCPUs (Intel Xeon).", "PBEsol points that relax a cluster, with the search for lower states, in the DFT code, 3 runs (113 to 114 atoms): 249 to 404 s each on 16 vCPUs (AMD EPYC 9755, Intel Xeon, Intel Xeon 6975P-C).", "rev-vdW-DF2 points that relax a cluster, with the search for lower states, in the DFT code, 3 runs (113 to 114 atoms): 261 to 338 s each on 16 vCPUs (AMD EPYC, AMD EPYC 9755, Intel Xeon 6975P-C).", "HSE06+D3(BJ) single point of a cluster on its slab, with the search for lower states, in the DFT code, 3 runs (113 to 114 atoms): 2,966 to 5,457 s each on 32 vCPUs (Intel Xeon).", "r²SCAN+rVV10 single points of a cluster lifted off its slab, with the search for lower states, in the DFT code, 2 runs (2 atoms): 171 to 460 s each on 8 vCPUs (AMD EPYC 9755).", "r²SCAN+rVV10 relaxation of a clean slab (112 atoms): 195 s on 16 vCPUs (AMD EPYC).", "test of whether clusters break a slab's bonds, on the learned potential PET-MAD-S v1.6.0 (116 atoms): 431 s on 4 vCPUs (AMD EPYC).", "test of whether clusters break a slab's bonds, on the learned potential PET-OMat-S v1.0.0 (116 atoms): 290 s on 4 vCPUs (AMD EPYC).", "drawing of a cluster's random starts, 14 runs (113 to 118 atoms): 1 to 3 s each on 4 vCPUs (AMD EPYC, Intel Xeon).", "PBEsol relaxation of a clean slab, 2 runs (112 atoms): 44 to 84 s each on 16 vCPUs (AMD EPYC).", "rev-vdW-DF2 relaxation of a clean slab, 2 runs (112 atoms): 49 to 113 s each on 16 vCPUs (AMD EPYC).", "r²SCAN+rVV10 single point of a clean slab, with the search for lower states, in the DFT code (112 atoms): 94 s on 16 vCPUs (AMD EPYC).", "r²SCAN+rVV10 states of a free atom in the DFT code (1 atoms): 38 s on 8 vCPUs (AMD EPYC).", "r²SCAN+rVV10 single point of a clean slab, for its band edges, in the DFT code (112 atoms): 8 s on one H200.", "PBEsol single point of a clean slab, with the search for lower states, in the DFT code (112 atoms): 57 s on 16 vCPUs (AMD EPYC).", "PBEsol states of a free atom in the DFT code (1 atoms): 24 s on 8 vCPUs (Intel Xeon).", "rev-vdW-DF2 single point of a clean slab, with the search for lower states, in the DFT code (112 atoms): 94 s on 16 vCPUs (AMD EPYC).", "rev-vdW-DF2 states of a free atom in the DFT code (1 atoms): 78 s on 8 vCPUs (Intel Xeon).", "HSE06+D3(BJ) single point of a clean slab, with the search for lower states, in the DFT code (112 atoms): 38 s on one H200.", "HSE06+D3(BJ) states of a free atom in the DFT code (1 atoms): 58 s on 8 vCPUs (Intel Xeon).", "HSE06+D3(BJ) single point of a clean slab, for its band edges, in the DFT code (112 atoms): 12 s on one H200."]}